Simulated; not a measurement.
{"formula": "Ba2BiO4", "space_group": "P1", "property": "surface energy and band edges", "of": {"face": "(1 0 -1)", "terminations": ["half a plane of BiO2, with Ba at 0.53 Å and O at 0.64 Å beneath it as cut", "half a plane of BiO2, with Ba at 0.53 Å and 2 O at 0.70 Å beneath it as cut"]}, "method": {"name": "r²SCAN on a slab", "program": "dft"}, "notes": ["The cut leaves half of one plane on each side, and a face that ends in a whole plane can have very different values.", "The slab's two sides differ, so its energy and stress are their means, and any pair of numbers is in the order of the terminations.", "The slab is bare and stoichiometric. A learned potential (PET-OMat) chose its cut.", "The values leave out spin–orbit coupling."], "caution": "Some of these results are doubtful; see the notes after them.", "values": {"mean_surface_energy_J_per_m2": null, "ionisation_energy_eV": null, "electron_affinity_eV": null}, "structure": {"cell": {"a": 6.223, "b": 6.202, "c": 14.113, "alpha": 102.58, "beta": 102.72, "gamma": 90.15}, "sites": [["Ba", "1a", 0, 0, 0], ["Ba", "1a", 0.0765, 0.5949, 0.2049], ["Ba", "1a", 0.2571, 0.7192, 0.4988], ["Ba", "1a", 0.3608, 0.33, 0.7046], ["Ba", "1a", 0.4715, 0.4784, 0.9981], ["Ba", "1a", 0.6008, 0.0655, 0.2035], ["Ba", "1a", 0.7262, 0.2461, 0.4979], ["Ba", "1a", 0.8286, 0.8477, 0.7054], ["Bi", "1a", 0.1631, 0.1576, 0.3516], ["Bi", "1a", 0.413, 0.9102, 0.8515], ["Bi", "1a", 0.6667, 0.6575, 0.3515], ["Bi", "1a", 0.916, 0.408, 0.8518], ["O", "1a", 0.0535, 0.4441, 0.023], ["O", "1a", 0.0491, 0.0437, 0.1922], ["O", "1a", 0.1678, 0.1463, 0.8376], ["O", "1a", 0.1688, 0.6629, 0.84], ["O", "1a", 0.2688, 0.275, 0.5112], ["O", "1a", 0.3658, 0.8406, 0.6916], ["O", "1a", 0.3941, 0.3863, 0.3307], ["O", "1a", 0.4061, 0.9184, 0.3534], ["O", "1a", 0.4531, -0.003, 0.0111], ["O", "1a", 0.63, 0.6256, 0.1806], ["O", "1a", 0.6601, 0.1586, 0.8648], ["O", "1a", 0.6593, 0.6765, 0.8617], ["O", "1a", 0.7124, 0.6956, 0.5205], ["O", "1a", 0.7844, 0.2838, 0.683], ["O", "1a", 0.9218, 0.398, 0.3492], ["O", "1a", 0.9362, 0.9281, 0.3752]], "relaxed_in": "r²SCAN", "starting_structure": "a guess, made by putting other elements into another crystal's structure, and relaxing or resizing it with learned potentials", "slab": {"atoms": 168, "thickness_A": 18.2, "surface_cell": {"a": 12.4, "b": 14.12, "gamma": 77.3}}}, "ground_state": {"method": "r²SCAN", "program": "dft", "energy_above_hull_meV_per_atom": 0, "magnetic_order": "none"}, "notes_on_the_results": {"notes": ["As cut, the slab has an electric field inside, from a polar cut or from charge that passes between its sides, and it wasn't relaxed. Another termination of this face needn't have one. Such a field tilts a slab's levels, and makes its energy depend on its thickness. So its figures are unreliable, and none is given as a value.", "The cut breaks 12.9 Ba–O (2.74 to 3.34 Å) and 5.9 Bi–O (2.11 to 2.26 Å) bonds per nm², besides 5.9 Ba–O (3.39 to 3.57 Å) contacts, for the two new faces together.", "The remaining notes are on the crystal's structure and ground state.", "In r²SCAN, a gap as narrow as this crystal's is often half the real one, or less."], "on_the_method": {"known_error": "None applies, since it gives no value."}}, "run_times": {"this_property": ["The learned potential PET-OMat, first guess at the structure, which DFT may not use (28 atoms): 10 s on 4 vCPUs (AMD EPYC).", "The learned potential PET-OMat, screening and relaxations of candidate slabs, 4 runs (at most 128 atoms): from 2.2 min (1 face) to 12 min (16 faces) on 16 vCPUs (AMD EPYC), summing to 24 min.", "r²SCAN single point, 29 runs: from 30 s (28 atoms, 25 k-points, cell with vacuum) to 30 min (168 atoms, 20 k-points, cell with vacuum) on 16 vCPUs, summing to 3.7 h.", "r²SCAN single point (28 atoms, 9 k-points, cell with vacuum): 43 s on 4 vCPUs (AMD EPYC).", "r²SCAN relaxation in a fixed cell, 11 runs (cell with vacuum): from 55 s (28 atoms, 16 k-points, 8 steps) to 21 min (168 atoms, 9 k-points, 14 steps) on 16 vCPUs (AMD EPYC), summing to 85 min.", "r²SCAN single point with band energies, 6 runs: from 22 s (28 atoms, 36 k-points, bands at 1 k-point) to 22 min (168 atoms, 20 k-points, bands at 14 k-points, cell with vacuum) on 16 vCPUs (AMD EPYC), summing to 66 min.", "HSE06 single point with band energies (28 atoms, 32 k-points, bands at 4 k-points): 93 s on 32 vCPUs (AMD EPYC).", "HSE06 single point (28 atoms, 9 k-points, cell with vacuum): 12 min on 16 vCPUs (AMD EPYC).", "HSE06 single point (112 atoms, 4 k-points, cell with vacuum): 2.0 h on 32 vCPUs (AMD EPYC).", "Together these used 174 vCPU-hours.", "These runs were for 7 cuts of its faces together."]}}